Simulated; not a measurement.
{"reaction": "Ru(chd)(CO)2 + Cl2 → Ru(chd)Cl2(CO)2", "what": "Oxidative addition in the gas: the metal inserts into the Cl–Cl bond of Cl2.", "abbreviations": {"chd": "1,3-cyclohexadiene, C6H8"}, "about": "One reaction of two uncharged molecules in the gas. The first is a precursor for atomic layer or chemical vapour deposition, a fragment of one or the product of its earlier exchanges, and the other a co-reactant, etchant, by-product or radical that it may meet. Such reactions run where doses overlap, and are only analogues of those on a surface. The reaction was listed by rule, so the same pair may react faster in another way, and its molecules may never have been made. Each is taken as a monomer, though some, such as BH3 and many of Al's, dimerise. Formulas show which atoms are joined, and no multiple bonds.", "method": {"program": "PySCF 2.15.1, in Gaussian basis sets with density fitting. Elements beyond Kr have scalar-relativistic core potentials, and lighter ones no relativity.", "search": "The learned potential OrbMol-v2 searched each molecule's shapes, conformers and spins. It sought the path from random guesses with the bonds half made, and by drawing the free molecules together, and followed each saddle down on both sides. Isomers of one complex are taken to interconvert freely.", "structures": "The lowest few forms of each molecule and the lowest path's saddles were relaxed in ωB97X-D3(BJ), in def2-TZVP with def2-SVP on C and H. So were that path's intermediates, and the reactants' complex and the deepest one where the potential binds them by over 34 kJ/mol, in one whole spin. That functional also gave the harmonic vibrations (by finite differences), the dipoles, the Mayer bond orders and the Hirshfeld charges, whose free atoms are spherical, spin-restricted Hartree–Fock ones.", "energies": "Single points on those structures in def2-TZVPD, with no counterpoise correction. ωB97M-V is the main method, and each molecule has the spin that is lowest in it. Open shells are unrestricted, and so is a singlet saddle, pair's complex or molecule with a partly filled d shell, where ωB97X-D3(BJ) finds that lower. Those states were tested for stability only in that functional, from which the others start. The d⁰ molecules of Cr, Ru and Os were tested too, unless a doubt says otherwise, but are taken as open shells only where all four functionals prefer that by 8 kJ/mol or more, since exact exchange favours it. Other singlet molecules are restricted and untested. r²SCAN has no exact exchange, and usually puts barriers too low. Spin–orbit coupling is left out, but for the levels of free O, OH and halogen atoms, which are from separate first-order PBE0 runs in our DFT code.", "thermal_terms": "Ideal gases at 1 bar, of rigid rotors with unscaled harmonic vibrations, each in one conformer. The entropy of modes under about 100 cm⁻¹ is damped by Grimme's formula. All the methods share these terms."}, "known_errors": ["Against measurements on small molecules, ωB97M-V missed three of our five marks. Its reaction enthalpies are off by 7 kJ/mol on average (8%) in 27 cases with no transition metal, which passed, and by 20 (24%) in 14 with one, which missed. Its 16 rates of abstraction are off threefold on average, which passed. Its 12 other rates are off twentyfold, and their changes between like cases by 106%, which missed. The worst are its only two of transition metals: Ti(NMe2)4 with NH3 is ten million times too slow, for no known reason, and Fe(CO)4 with H2, which changes spin, 20,000 times too fast. Its 20 activation energies are off by 7 kJ/mol (42%), which missed. In that order CCSD(T), which lacks that Ti case, is off by 6%, 16%, elevenfold, eightfold and 21%. Four more cases have no calculated rate. Nearly all the rates are of silanes and germanes, and none is of Mo, W, Ru, Rh or Ir, nor of an exchange between centres, a silylation, an addition to an oxo or a transfer of O.", "In 47 random cases with a rate, most of them small, a separate search from other random starts gave one over ten times higher in 1 (2%), by 300,000 times, and over ten times lower in 2.", "DFT refines only the potential's lowest saddle for a stage, unless that fails. "], "molecules": {"Ru(chd)(CO)2": {"spin": "singlet", "charges_e": ["Ru +0.30"], "dipole_D": 2.56, "symmetry_number": 1}, "Cl2": {"spin": "singlet", "reacting_bonds": ["Cl–Cl 1.98 Å, order 1.10"], "charges_e": ["Cl -0.00"], "dipole_D": 0.0, "symmetry_number": 2}, "Ru(chd)Cl2(CO)2": {"spin": "singlet", "reacting_bonds": ["Ru–Cl 2.40 Å, order 0.93", "Ru–Cl 2.41 Å, order 0.90"], "charges_e": ["Ru +0.35"], "dipole_D": 4.45, "symmetry_number": 1}}, "the_parted_bond_in_the_product": "Cl–Cl 4.71 Å, order 0.04", "reaction_enthalpy_at_298_K_kJ_mol": {"ωB97M-V": -299.6, "PW6B95-D3(BJ)": -285.3, "PBE0-D3(BJ)": -276.2, "r²SCAN-D4": -285.0, "range": "23.4 kJ/mol, 8% of their mean size", "signs": "agree"}, "of_which_zero_point_kJ_mol": 6.9, "reaction_entropy_at_298_K_J_mol_K": -161.3, "ωB97M-V_reaction_free_energy_at_1_bar_kJ_mol": {"100 °C": -239.2, "200 °C": -223.1, "300 °C": -207.2, "400 °C": -191.4}, "doubts": ["A single product has to lose its energy in collisions, so at a reactor's low pressure the rate can be far lower, or the product may fall apart in another way.", "Some of these results are doubtful; see the notes after them."], "notes_on_the_results": {"doubts": ["Its highest saddle lies below the free reactants in electronic energy, where transition-state theory overstates the rate. No barrier was sought on the way into the complex before it.", "The product's values are for its lowest isomer, whose new ligands are 157° apart. The path may end in a higher isomer that has them side by side, and no way between the two was sought."]}, "run_times": ["search over shapes, conformers and spins, with the learned potential OrbMol-v2, 3 runs (2 to 21 atoms): 12 to 156 s each on 4 vCPUs (AMD EPYC).", "ωB97X-D3(BJ) relaxations and vibrations, and single points in four functionals, in PySCF (19 atoms): 1,998 s on 8 vCPUs (AMD EPYC).", "ωB97X-D3(BJ) relaxations and vibrations, and single points in four functionals, in PySCF (2 atoms): 15 s on 4 vCPUs (Intel Xeon).", "ωB97X-D3(BJ) relaxations and vibrations, and single points in four functionals, in PySCF (21 atoms): 4,129 s on 16 vCPUs (AMD EPYC).", "search for a reaction's path, with the learned potential OrbMol-v2, 2 runs (21 atoms): 931 to 1,069 s each on 16 vCPUs (AMD EPYC).", "ωB97X-D3(BJ) saddle search and vibrations, and single points in four functionals, in PySCF (21 atoms): 12,132 s on 16 vCPUs (AMD EPYC).", "ωB97X-D3(BJ) relaxation of a complex, its vibrations, and single points in four functionals, in PySCF (21 atoms): 4,952 s on 16 vCPUs (AMD EPYC)."]}